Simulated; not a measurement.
{"material": "Fm-3m Ba₂MgWO₆(111) on I4₁22 CdAs₂(110)", "family": "junctions of semiconductors and insulators", "design": {"substrate": "CdAs2", "film": "Ba2MgWO6", "fit": 1}, "method": "One abrupt interface between two stoichiometric slabs in vacuum, at 0 K, with the film strained to the substrate. Each crystal was relaxed beforehand in r²SCAN+rVV10 in VASP. The learned potential PET-MAD ranked its faces and endings, and with D3 chose the arrangement, and but for a ferromagnet set the film's thinning and inner displacements and each slab's far face, which DFT holds as they are. r²SCAN+rVV10 in our DFT code (PAW, 480 eV, dipole correction) relaxed up to 6 Å on each side of the interface, and the same atoms of each slab alone, for up to three pairs of endings. The values are those of the pair with the highest work of separation less what its two cuts cost in the potential. Band edges are those of the unstrained bulk crystals in HSE06, plus any spin–orbit shift from r²SCAN in VASP, lined up by the atoms' potentials in each slab's middle, and followed to the interface along any field there.", "check_against_measurements": {"summary": "The valence offsets were compared with published measurements on 103 pairs, whatever face was measured, and the conduction offsets on 40, many of them derived from measured gaps. They were 0.91 and 0.93 eV off (root mean square). Half of the valence offsets were within 0.38 eV, but 19 missed by over 1 eV, and the worst by 3.9 eV. Sorted afterwards, those with a face that is said to be made neutral by a partly filled plane, or with a warning of a field, did no better than predicting no change, and those with a gap of over 6 eV were about 1.2 eV off. The work and the dipole are unchecked. About a fifth of the library was added after this comparison: most of its magnets, ordered alloys and semimetals, every crystal of over 24 atoms, and those with Pr, Nd or a noble gas.", "properties": {"valence offset": {"bar": "missed, with a mean error in a change of 0.92 eV, against a bar of 0.35 and 1.76 for predicting no change", "least_change_taken_as_resolved": "0.95 eV"}, "conduction offset": {"bar": "missed, with a mean error in a change of 0.70 eV, against a bar of 0.35 and 1.42 for predicting no change", "least_change_taken_as_resolved": "0.95 eV"}}}, "known_limit": "Our DFT code often warns that a k-mesh, which is shifted off Γ, lacks the crystal's symmetry. For 107 bulk crystals with that warning, the HSE06 gaps were within 0.1 eV of VASP's. Its effect on the slabs is untested.", "warnings": ["Ba₂MgWO₆'s bare levels, and so the dipole, are those of its partly filled plane, and may be far from a real surface's.", "Nothing tests whether the two crystals would react, or whether this interface could be grown. Other faces, endings or oxygen contents can give very different values."], "caution": "Some of these results are doubtful; see the notes after them.", "substrate": {"formula": "CdAs2", "space_group": "I4_122", "lattice_lengths_A": [7.997, 7.997, 4.701], "face": "(110)", "cells_in_the_ending": 2, "outer_planes_before_relaxing": "Cd, As₄ at 1.8 Å, Cd₂ at 2.8 Å", "hse06_gap_eV": 0.91, "spin_orbit_coupling_included": true, "bare_ionisation_energy_eV": 4.52, "bare_electron_affinity_eV": 3.61}, "film": {"formula": "Ba2MgWO6", "space_group": "Fm-3m", "lattice_lengths_A": [8.076, 8.076, 8.076], "face": "(111)", "cells_in_the_ending": 2, "outer_planes_before_relaxing": "Mg, Ba₂O₆ at 1.2 Å, W₂ at 2.3 Å", "hse06_gap_eV": 4.29, "spin_orbit_coupling_included": true, "bare_ionisation_energy_eV": 4.64, "bare_electron_affinity_eV": 0.36}, "fit": "4 cells of Ba₂MgWO₆(111) on 4 of CdAs₂(110), with [11-2] along [001], in 106.3 Å² and 256 atoms; the film is strained by −1.0% and −4.9% in the plane and +1.8% along its normal", "values": {"valence_offset_eV": -1.92, "conduction_offset_eV": 1.46, "work_of_separation_J_per_m2": 1.25, "shortest_distance_across_A": 2.19, "interface_dipole_eV": -1.8, "alignment": "straddling (type I), with the lower conduction edge in CdAs₂ and the higher valence edge in CdAs₂"}, "standard_errors": {}, "definitions": {"valence_offset_eV": "The film's valence edge less the substrate's.", "conduction_offset_eV": "The film's conduction edge less the substrate's.", "work_of_separation_J_per_m2": "The energy to part the interface into two relaxed slabs, with the film still strained.", "shortest_distance_across_A": "The shortest distance between an atom of the substrate and one of the film.", "interface_dipole_eV": "How far joining raises the film's levels against the substrate's, from where a common vacuum level puts them."}, "search": ["the learned potential PET-MAD, with D3's dispersion, relaxed 32 placings, and has a work of separation of 1.26 J/m² for this one", "CdAs₂(110) is made neutral by a partly filled outer plane, and ends, before relaxing and in 2 cells of its face, in Cd, As₄ at 1.8 Å, Cd₂ at 2.8 Å", "Ba₂MgWO₆(111) is made neutral by a partly filled outer plane, and ends, before relaxing and in 2 cells of its face, in Mg, Ba₂O₆ at 1.2 Å, W₂ at 2.3 Å"], "other_endings": [], "bonding": "shortest distance across 2.19 Å (O–Cd, the film's atom first); contacts within 1.17 times their covalent radii and 0.7 Å of both atoms' shortest: O–Cd 4.7 per nm² at 2.19–2.32 Å, Mg–As 1.9 per nm² at 2.80–3.03 Å, Mg–Cd 0.9 per nm² at 3.28 Å, Ba–As 6.6 per nm² at 3.52–3.84 Å", "structure": {"cell_A": [[9.402, 0.0, 0.0], [0.0, 11.309, 0.0], [0.0, 0.0, 56.0]], "symbols": "Cd As As As As Cd Cd As As As As Cd Cd As As As As Cd Cd As As As As Cd Cd As As As As Cd Cd As As As As Cd Cd As As As As Cd Cd As As As As Cd Cd As As As As Cd Cd As As As As Cd Cd As As As As Cd Cd As As As As Cd Cd As As As As Cd Cd As As As As Cd Cd As As As As Cd Cd As As As As Cd Mg Ba Ba O O O O O O W W O O O O O O Ba Ba Mg Mg Ba Ba O O O O O O W W O O O O O O Ba Ba Mg Mg Ba Ba O O O O O O W W O O O O O O Ba Ba Mg Mg Ba Ba O O O O O O W W O O O O O O Ba Ba Mg Mg Ba Ba O O O O O O W W O O O O O O Ba Ba Mg Mg Ba Ba O O O O O O W W O O O O O O Ba Ba Mg Mg Ba Ba O O O O O O W W O O O O O O Ba Ba Mg Mg Ba Ba O O O O O O W W O O O O O O Ba Ba Mg", "substrate_atoms": 96, "positions_from_the_learned_potential_A": [[4.72, 11.26, 7.51], [1.86, 1.12, 8.98], [0.64, 4.64, 8.85], [4.06, 6.67, 8.84], [2.84, 10.19, 8.99], [3.63, 3.0, 10.02], [1.07, 8.3, 10.03], [1.73, 4.6, 11.02], [0.58, 1.07, 11.05], [4.13, 10.23, 11.06], [2.97, 6.7, 11.02], [2.35, 0.0, 12.8], [4.7, 5.65, 12.8], [4.11, 1.07, 14.55], [2.94, 4.58, 14.55], [1.76, 6.73, 14.55], [0.59, 10.24, 14.55], [1.18, 2.83, 15.62], [3.53, 8.48, 15.62], [4.11, 4.58, 16.7], [2.94, 1.07, 16.7], [1.76, 10.24, 16.7], [0.59, 6.73, 16.7], [4.7, 0.0, 18.45], [2.35, 5.65, 18.45], [1.76, 1.07, 20.21], [0.59, 4.58, 20.21], [4.11, 6.73, 20.21], [2.94, 10.24, 20.21], [3.53, 2.83, 21.28], [1.18, 8.48, 21.28], [1.76, 4.58, 22.35], [0.59, 1.07, 22.35], [4.11, 10.24, 22.35], [2.94, 6.73, 22.35], [2.33, 11.3, 24.14], [4.7, 5.65, 24.08], [4.03, 1.11, 25.94], [2.84, 4.54, 25.69], [1.76, 6.72, 25.8], [0.6, 10.23, 25.94], [1.16, 2.77, 27.03], [3.46, 8.59, 26.79], [4.23, 4.51, 27.68], [2.99, 1.05, 28.16], [1.76, 10.25, 28.09], [0.57, 6.74, 27.92], [2.65, 5.66, 29.29], [0.02, 11.26, 7.51], [6.56, 1.12, 8.98], [5.34, 4.64, 8.85], [8.76, 6.67, 8.84], [7.54, 10.19, 8.99], [8.33, 3.0, 10.02], [5.77, 8.3, 10.03], [6.44, 4.6, 11.02], [5.28, 1.07, 11.05], [8.83, 10.23, 11.06], [7.67, 6.7, 11.02], [7.05, 0.0, 12.8], [9.4, 5.65, 12.8], [8.81, 1.07, 14.55], [7.64, 4.58, 14.55], [6.46, 6.73, 14.55], [5.29, 10.24, 14.55], [5.88, 2.83, 15.62], [8.23, 8.48, 15.62], [8.81, 4.58, 16.7], [7.64, 1.07, 16.7], [6.46, 10.24, 16.7], [5.29, 6.73, 16.7], [9.4, 0.0, 18.45], [7.05, 5.65, 18.45], [6.46, 1.07, 20.21], [5.29, 4.58, 20.21], [8.81, 6.73, 20.21], [7.64, 10.24, 20.21], [8.23, 2.83, 21.28], [5.88, 8.48, 21.28], [6.46, 4.58, 22.35], [5.29, 1.07, 22.35], [8.81, 10.24, 22.35], [7.64, 6.73, 22.35], [7.06, 0.02, 24.13], [9.4, 5.65, 24.08], [8.8, 1.03, 25.96], [7.71, 4.57, 25.87], [6.57, 6.71, 25.73], [5.28, 10.31, 25.91], [6.04, 2.65, 26.83], [8.13, 8.58, 26.98], [8.77, 4.64, 28.07], [7.65, 1.0, 28.12], [6.39, 10.24, 28.07], [5.24, 6.71, 27.75], [6.49, 5.61, 29.76], [0.01, 11.27, 48.49], [6.18, 5.62, 47.86], [1.76, 2.79, 47.69], [3.95, 1.3, 47.62], [3.95, 4.27, 47.61], [1.7, 11.26, 47.81], [8.6, 4.1, 47.9], [8.6, 1.47, 47.9], [6.3, 2.79, 47.7], [3.22, 5.61, 46.6], [7.8, 2.79, 46.69], [2.35, 4.25, 45.47], [2.35, 1.31, 45.46], [4.7, 11.27, 45.41], [7.12, 1.4, 45.55], [7.12, 4.16, 45.55], [0.0, 2.78, 45.57], [0.03, 11.27, 45.31], [4.71, 2.79, 45.42], [6.29, 5.61, 44.24], [1.58, 2.78, 44.25], [3.16, 5.61, 43.06], [7.86, 2.79, 43.06], [0.77, 1.32, 42.99], [0.78, 4.25, 42.98], [7.89, 11.27, 42.99], [5.47, 4.14, 42.99], [5.48, 1.42, 42.98], [3.19, 2.79, 42.99], [0.01, 11.27, 41.86], [4.71, 2.78, 41.86], [8.65, 4.25, 40.73], [8.65, 1.32, 40.73], [1.54, 11.26, 40.72], [3.95, 1.43, 40.73], [3.95, 4.14, 40.73], [6.24, 2.78, 40.72], [6.27, 5.61, 40.65], [1.57, 2.78, 40.65], [3.15, 11.27, 39.48], [7.85, 2.78, 39.48], [0.02, 11.27, 38.32], [4.73, 2.79, 38.32], [7.04, 1.32, 38.24], [7.05, 4.25, 38.23], [4.76, 11.27, 38.25], [2.34, 4.14, 38.24], [2.35, 1.42, 38.23], [0.06, 2.79, 38.25], [6.28, 5.61, 37.11], [1.58, 2.78, 37.11], [5.52, 4.25, 35.98], [5.52, 1.32, 35.98], [7.81, 11.26, 35.97], [0.82, 1.43, 35.98], [0.82, 4.14, 35.98], [3.11, 2.78, 35.97], [3.13, 11.27, 35.9], [7.84, 2.78, 35.9], [9.4, 11.26, 34.73], [4.71, 2.75, 34.73], [6.33, 5.61, 33.59], [1.56, 2.75, 33.6], [3.87, 1.33, 33.48], [3.91, 4.23, 33.37], [1.57, 11.26, 33.5], [8.63, 4.16, 33.5], [8.62, 1.44, 33.5], [6.3, 2.81, 33.53], [3.12, 11.26, 32.34], [7.8, 2.76, 32.36], [2.34, 4.27, 31.05], [2.31, 1.31, 31.25], [4.63, 11.27, 31.31], [7.04, 1.43, 31.35], [7.01, 4.14, 31.29], [9.34, 2.79, 31.22], [9.22, 11.26, 31.09], [4.78, 2.57, 30.96], [1.54, 2.72, 30.24], [0.01, 5.61, 48.49], [6.18, 11.27, 47.86], [1.76, 8.44, 47.69], [3.95, 6.96, 47.62], [3.95, 9.92, 47.61], [1.7, 5.61, 47.81], [8.6, 9.75, 47.9], [8.6, 7.13, 47.9], [6.3, 8.44, 47.7], [3.22, 11.27, 46.6], [7.8, 8.44, 46.69], [2.35, 9.91, 45.47], [2.35, 6.97, 45.46], [4.7, 5.61, 45.41], [7.12, 7.06, 45.55], [7.12, 9.82, 45.55], [0.0, 8.44, 45.57], [0.03, 5.61, 45.31], [4.71, 8.44, 45.42], [6.29, 11.27, 44.24], [1.58, 8.44, 44.25], [3.16, 11.27, 43.06], [7.86, 8.44, 43.06], [0.77, 6.97, 42.99], [0.78, 9.91, 42.98], [7.89, 5.62, 42.99], [5.47, 9.8, 42.99], [5.48, 7.08, 42.98], [3.19, 8.44, 42.99], [0.01, 5.61, 41.86], [4.71, 8.44, 41.86], [8.65, 9.91, 40.73], [8.65, 6.97, 40.73], [1.54, 5.61, 40.72], [3.95, 7.08, 40.73], [3.95, 9.8, 40.73], [6.24, 8.43, 40.72], [6.27, 11.27, 40.65], [1.57, 8.44, 40.65], [3.15, 5.61, 39.48], [7.85, 8.44, 39.48], [0.02, 5.61, 38.32], [4.73, 8.44, 38.32], [7.04, 6.97, 38.24], [7.05, 9.91, 38.23], [4.76, 5.62, 38.25], [2.34, 9.8, 38.24], [2.35, 7.08, 38.23], [0.06, 8.44, 38.25], [6.28, 11.27, 37.11], [1.58, 8.44, 37.11], [5.52, 9.91, 35.98], [5.52, 6.97, 35.98], [7.81, 5.61, 35.97], [0.82, 7.08, 35.98], [0.82, 9.8, 35.98], [3.11, 8.43, 35.97], [3.13, 5.61, 35.9], [7.84, 8.44, 35.9], [0.01, 5.61, 34.74], [4.71, 8.47, 34.73], [6.26, 11.27, 33.55], [1.57, 8.47, 33.6], [3.92, 6.97, 33.39], [3.88, 9.9, 33.49], [1.64, 5.62, 33.38], [8.61, 9.78, 33.52], [8.63, 7.06, 33.52], [6.29, 8.41, 33.53], [3.24, 5.62, 32.34], [7.8, 8.46, 32.37], [2.34, 9.88, 31.26], [2.41, 6.99, 31.06], [4.63, 5.59, 31.1], [7.03, 7.08, 31.3], [7.07, 9.79, 31.35], [9.35, 8.41, 31.25], [9.34, 5.61, 31.36], [4.82, 8.67, 30.93], [1.51, 8.5, 30.22]], "relaxed_positions_A": [[4.72, 11.26, 7.51], [1.86, 1.12, 8.98], [0.64, 4.64, 8.85], [4.06, 6.67, 8.84], [2.84, 10.19, 8.99], [3.63, 3.0, 10.02], [1.07, 8.3, 10.03], [1.73, 4.6, 11.02], [0.58, 1.07, 11.05], [4.13, 10.23, 11.06], [2.97, 6.7, 11.02], [2.35, 0.0, 12.8], [4.7, 5.65, 12.8], [4.11, 1.07, 14.55], [2.94, 4.58, 14.55], [1.76, 6.73, 14.55], [0.59, 10.24, 14.55], [1.18, 2.83, 15.62], [3.53, 8.48, 15.62], [4.11, 4.58, 16.7], [2.94, 1.07, 16.7], [1.76, 10.24, 16.7], [0.59, 6.73, 16.7], [4.7, 0.0, 18.45], [2.35, 5.65, 18.45], [1.76, 1.07, 20.21], [0.59, 4.58, 20.21], [4.11, 6.73, 20.21], [2.94, 10.24, 20.21], [3.53, 2.83, 21.28], [1.18, 8.48, 21.28], [1.76, 4.58, 22.35], [0.59, 1.07, 22.35], [4.11, 10.24, 22.35], [2.94, 6.73, 22.35], [2.33, 11.3, 24.12], [4.72, 5.67, 24.08], [4.03, 1.11, 25.9], [2.86, 4.53, 25.69], [1.78, 6.72, 25.81], [0.61, 10.21, 25.9], [1.16, 2.74, 26.97], [3.45, 8.61, 26.82], [4.25, 4.5, 27.69], [3.0, 1.05, 28.14], [1.73, 10.28, 28.08], [0.56, 6.74, 27.93], [2.67, 5.68, 29.29], [0.02, 11.26, 7.51], [6.56, 1.12, 8.98], [5.34, 4.64, 8.85], [8.76, 6.67, 8.84], [7.54, 10.19, 8.99], [8.33, 3.0, 10.02], [5.77, 8.3, 10.03], [6.44, 4.6, 11.02], [5.28, 1.07, 11.05], [8.83, 10.23, 11.06], [7.67, 6.7, 11.02], [7.05, 0.0, 12.8], [9.4, 5.65, 12.8], [8.81, 1.07, 14.55], [7.64, 4.58, 14.55], [6.46, 6.73, 14.55], [5.29, 10.24, 14.55], [5.88, 2.83, 15.62], [8.23, 8.48, 15.62], [8.81, 4.58, 16.7], [7.64, 1.07, 16.7], [6.46, 10.24, 16.7], [5.29, 6.73, 16.7], [9.4, 0.0, 18.45], [7.05, 5.65, 18.45], [6.46, 1.07, 20.21], [5.29, 4.58, 20.21], [8.81, 6.73, 20.21], [7.64, 10.24, 20.21], [8.23, 2.83, 21.28], [5.88, 8.48, 21.28], [6.46, 4.58, 22.35], [5.29, 1.07, 22.35], [8.81, 10.24, 22.35], [7.64, 6.73, 22.35], [7.06, 0.01, 24.11], [9.4, 5.66, 24.08], [8.79, 1.02, 25.92], [7.69, 4.57, 25.87], [6.57, 6.75, 25.74], [5.29, 10.3, 25.89], [6.05, 2.63, 26.85], [8.13, 8.62, 27.06], [8.78, 4.61, 28.07], [7.69, 1.0, 28.12], [6.35, 10.27, 28.1], [5.24, 6.72, 27.77], [6.51, 5.6, 29.76], [0.02, 11.26, 48.51], [6.18, 5.61, 47.88], [1.77, 2.78, 47.71], [3.95, 1.3, 47.64], [3.95, 4.26, 47.63], [1.7, 11.26, 47.83], [8.6, 4.1, 47.92], [8.6, 1.47, 47.92], [6.3, 2.78, 47.72], [3.22, 5.61, 46.62], [7.8, 2.78, 46.71], [2.35, 4.25, 45.49], [2.35, 1.31, 45.48], [4.7, 11.26, 45.43], [7.12, 1.4, 45.57], [7.12, 4.16, 45.57], [0.01, 2.78, 45.59], [0.03, 11.26, 45.33], [4.71, 2.78, 45.44], [6.29, 5.61, 44.26], [1.58, 2.78, 44.28], [3.16, 5.61, 43.08], [7.86, 2.78, 43.08], [0.77, 1.31, 43.01], [0.78, 4.25, 43.0], [7.89, 11.27, 43.02], [5.47, 4.14, 43.01], [5.48, 1.42, 43.0], [3.19, 2.78, 43.02], [0.02, 11.26, 41.88], [4.72, 2.78, 41.88], [8.66, 4.25, 40.75], [8.65, 1.31, 40.75], [1.54, 11.26, 40.74], [3.96, 1.42, 40.75], [3.95, 4.14, 40.75], [6.24, 2.77, 40.74], [6.27, 5.61, 40.67], [1.57, 2.78, 40.67], [3.15, 11.26, 39.5], [7.85, 2.78, 39.5], [0.03, 11.26, 38.34], [4.73, 2.78, 38.34], [7.04, 1.31, 38.26], [7.05, 4.25, 38.26], [4.76, 11.27, 38.27], [2.34, 4.14, 38.26], [2.35, 1.42, 38.26], [0.06, 2.78, 38.27], [6.28, 5.61, 37.13], [1.58, 2.78, 37.13], [5.52, 4.25, 36.01], [5.52, 1.31, 36.0], [7.81, 11.26, 35.99], [0.82, 1.42, 36.01], [0.82, 4.14, 36.0], [3.11, 2.77, 35.99], [3.14, 11.26, 35.93], [7.84, 2.78, 35.93], [9.4, 11.26, 34.75], [4.71, 2.75, 34.75], [6.33, 5.6, 33.61], [1.57, 2.75, 33.61], [3.87, 1.33, 33.49], [3.91, 4.23, 33.38], [1.58, 11.26, 33.52], [8.63, 4.15, 33.52], [8.62, 1.44, 33.52], [6.31, 2.81, 33.56], [3.12, 11.25, 32.35], [7.8, 2.75, 32.38], [2.32, 4.28, 31.06], [2.3, 1.32, 31.26], [4.64, 11.27, 31.32], [7.04, 1.42, 31.37], [7.0, 4.14, 31.32], [9.33, 2.79, 31.24], [9.23, 11.25, 31.12], [4.78, 2.58, 30.97], [1.53, 2.73, 30.24], [0.02, 5.61, 48.51], [6.18, 11.27, 47.88], [1.77, 8.44, 47.71], [3.95, 6.95, 47.64], [3.95, 9.92, 47.63], [1.7, 5.6, 47.83], [8.6, 9.75, 47.92], [8.6, 7.12, 47.92], [6.3, 8.44, 47.72], [3.22, 11.26, 46.62], [7.8, 8.44, 46.71], [2.35, 9.9, 45.49], [2.35, 6.96, 45.48], [4.7, 5.61, 45.43], [7.12, 7.05, 45.57], [7.12, 9.81, 45.57], [0.01, 8.43, 45.59], [0.03, 5.61, 45.33], [4.71, 8.44, 45.44], [6.29, 11.26, 44.26], [1.58, 8.43, 44.28], [3.16, 11.26, 43.08], [7.86, 8.44, 43.08], [0.77, 6.97, 43.01], [0.78, 9.9, 43.0], [7.89, 5.61, 43.02], [5.47, 9.79, 43.01], [5.48, 7.07, 43.0], [3.19, 8.44, 43.02], [0.02, 5.61, 41.88], [4.72, 8.43, 41.88], [8.66, 9.9, 40.75], [8.65, 6.97, 40.75], [1.54, 5.6, 40.74], [3.96, 7.08, 40.75], [3.95, 9.79, 40.75], [6.24, 8.43, 40.74], [6.27, 11.26, 40.67], [1.57, 8.43, 40.67], [3.15, 5.61, 39.5], [7.85, 8.43, 39.5], [0.03, 5.61, 38.34], [4.73, 8.44, 38.34], [7.04, 6.97, 38.26], [7.05, 9.9, 38.26], [4.76, 5.61, 38.27], [2.34, 9.79, 38.26], [2.35, 7.07, 38.26], [0.06, 8.44, 38.27], [6.28, 11.26, 37.13], [1.58, 8.43, 37.13], [5.52, 9.9, 36.01], [5.52, 6.97, 36.0], [7.81, 5.6, 35.99], [0.82, 7.08, 36.01], [0.82, 9.79, 36.0], [3.11, 8.43, 35.99], [3.14, 5.61, 35.93], [7.84, 8.43, 35.93], [0.02, 5.61, 34.76], [4.71, 8.46, 34.75], [6.26, 11.26, 33.57], [1.57, 8.47, 33.61], [3.93, 6.96, 33.41], [3.88, 9.89, 33.5], [1.64, 5.62, 33.4], [8.61, 9.78, 33.54], [8.63, 7.06, 33.54], [6.3, 8.41, 33.55], [3.24, 5.61, 32.35], [7.8, 8.46, 32.39], [2.34, 9.88, 31.27], [2.41, 7.0, 31.09], [4.63, 5.58, 31.11], [7.03, 7.07, 31.33], [7.06, 9.79, 31.38], [9.35, 8.41, 31.27], [9.34, 5.62, 31.39], [4.81, 8.65, 30.94], [1.51, 8.49, 30.22]], "largest_force_eV_per_A": 0.076}, "notes_on_the_results": {"warnings": ["Alone, the slab of CdAs₂ has states deep in its gap, as a face that isn't fully reconstructed does. Its bare levels, the dipole and the work may therefore be far from a real surface's.", "In the slab of Ba₂MgWO₆, the elements' potentials have shifted from the bulk's by amounts that differ by 0.29 eV, and their mean places its edges."]}, "run_times": ["structure search with the learned potential PET-MAD and D3 (256 atoms): 567 s on 16 vCPUs (Intel Xeon).", "r²SCAN+rVV10 potentials and edges of a bulk crystal in our DFT code, 2 runs (6 to 10 atoms): 7 to 14 s each on 16 vCPUs (AMD EPYC).", "HSE06 band edges of a bulk crystal in our DFT code, 2 runs (6 to 10 atoms): 14 to 24 s each on 16 vCPUs (AMD EPYC).", "r²SCAN+rVV10 relaxation of a slab in our DFT code, 3 runs (96 to 256 atoms): 143 to 1,836 s each on 16 vCPUs (AMD EPYC).", "r²SCAN+rVV10 single point of a slab in our DFT code, 3 runs (96 to 256 atoms): 90 to 556 s each on 16 vCPUs (AMD EPYC, Intel Xeon)."]}